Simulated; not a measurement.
{"title": "Sn dissolved in Ta₅N₆", "series": ["Guests in Ta₅N₆, between the sites", "Guests in Ta₅N₆, on the N site", "Guests in Ta₅N₆, on the Ta site", "Sn in conducting nitrides, between the sites", "Sn in conducting nitrides, on a metal's site", "Sn in conducting nitrides, on a non-metal's site"], "method": "Plane-wave PAW DFT in our DFT code, in a neutral periodic cell of the ideal crystal, of fixed size, at 0 K, with no zero-point energy or spin–orbit coupling. The learned potentials PET-MAD-S 1.6 and PET-OMat-S 1.0 proposed starting structures, and give none of the values. r²SCAN relaxed them with quicker settings: a 2×2×1 k-mesh, a smearing of 0.2 eV, coarser grids, larger cores for a host's late metals, and plane waves that fade out around 390 eV. r²SCAN's energies are single points at those structures, on a 7×7×3 mesh (interpolated from a coarser one) with that cutoff at 510 eV and a search for lower electronic and magnetic states, and are extrapolated from a smearing of 0.1 eV to none. PBEsol, RPBE and optB86b-vdW gave single points on the coarse mesh, with spin only where r²SCAN has moments and with those structures stretched to each one's own lattice, and take r²SCAN's correction for the mesh. Tantalum has 13 valence electrons.", "definitions": "A solution energy is that of putting one guest atom in the crystal, and is positive where that costs energy. The guest comes from white (β) Sn. A removed host atom joins its own pure element (body-centred cubic Ta; N₂ gas), so energies for different sites aren't for one equilibrium. A relaxation volume is by how much the defect would swell the crystal at a fixed shape (which the bulk modulus also assumes), from the cell's pressure. The strain energy is roughly what that swelling would take off the solution energy, and hasn't been taken off.", "known_errors": "These solution energies haven't been checked against measurements. In tests, a final mesh 1.6 times as dense moved 9 solution energies by 0.03 eV on average (0.9% of their size, and 0.06 eV at most). Cells of twice the size moved 15 solution energies by 0.05 eV on average (1.4% of their size, and 0.19 eV at most). VASP in our DFT code's place moved 9 solution energies by 0.01 eV on average (0.3% of their size, and 0.03 eV at most).", "host": {"name": "Ta₅N₆", "structure": "Nb₅N₆ type, with ordered metal vacancies", "space_group": "P6_3/mcm (193)", "r²SCAN lattice constants, Å": [5.186, 5.186, 10.42], "r²SCAN bulk modulus, GPa": 306, "supercell": "176 sites, at least 10.37 Å from their images", "formation energy, eV per atom": {"r²SCAN": -1.3, "PBEsol": -1.31, "RPBE": -0.93, "optB86b-vdW": -1.3}, "r²SCAN mean Bader charges, e": {"Ta": 2.05, "N": -1.71}}, "sites": {"on the Ta site": {"solution energy, eV": {"against pure Ta": {"r²SCAN": 4.35, "PBEsol": 4.54, "RPBE": 4.38, "optB86b-vdW": 4.56}}, "agreement": "r²SCAN, PBEsol, RPBE and optB86b-vdW put it from 4.35 to 4.56 eV, a spread of 5% of r²SCAN's value.", "in r²SCAN": {"guest's nearest atoms' distances, Å": {"N": [2.14, 2.14, 2.14, 2.14, 2.14, 2.14]}, "guest's Bader charge, e": 2.28, "guest's Bader volume, Å³": 9.8, "guest's moment, μB": 0.0, "relaxation volume, Å³": 3.8, "those distances in the perfect crystal, Å": {"N": [2.13, 2.13, 2.13, 2.13, 2.13, 2.13]}, "guest's distance from the site, Å": 0.0, "largest move of a host atom, Å": 0.06, "strain energy of the fixed cell, eV": 0.01, "atoms around the guest (x y z from it, Å)": "N -0.92 1.44 1.30; N -1.70 0.08 -1.30; N 0.92 1.43 -1.30; N 0.78 -1.51 -1.30; N 1.70 0.08 1.30; N -0.78 -1.51 1.30; Ta -2.64 1.52 0.00; Ta 0.01 -3.05 0.00; Ta 2.64 1.52 0.00; Ta -0.84 1.55 -2.64; Ta -1.76 -0.05 2.64; Ta -0.92 -1.50 -2.64; Ta 0.84 1.55 2.64; Ta 1.76 -0.05 -2.64; Ta 0.92 -1.50 2.64", "each Wyckoff site's energy over the lowest, with the quicker settings, eV": [["4d", 0.0], ["6g", 1.81]]}}, "on the N site": {"solution energy, eV": {"against pure N": {"r²SCAN": 6.81, "PBEsol": 6.74, "RPBE": 6.3, "optB86b-vdW": 6.75}}, "agreement": "r²SCAN, PBEsol, RPBE and optB86b-vdW put it from 6.30 to 6.81 eV, a spread of 7% of r²SCAN's value.", "in r²SCAN": {"guest's nearest atoms' distances, Å": {"N": [2.22, 2.22, 2.3, 2.3, 2.44], "Ta": [2.74, 2.74]}, "guest's Bader charge, e": 1.18, "guest's Bader volume, Å³": 13.1, "guest's moment, μB": 0.0, "relaxation volume, Å³": 9.6, "those distances in the perfect crystal, Å": {"Ta": [2.13, 2.13, 2.18, 2.18, 2.19], "N": [2.68]}, "guest's distance from the site, Å": 1.78, "largest move of a host atom, Å": 0.22, "strain energy of the fixed cell, eV": 0.05, "atoms around the guest (x y z from it, Å)": "N -1.23 -1.58 0.96; N -1.23 1.58 0.96; N 0.61 1.56 -1.58; N 0.61 -1.56 -1.58; N -1.95 0.00 -1.47; Ta 2.34 -1.42 -0.16; Ta 2.34 1.41 -0.16; Ta 0.54 -1.53 2.40; Ta 0.54 1.53 2.40; Ta -2.01 0.00 2.38; Ta -0.26 3.21 -0.28; Ta -0.26 -3.21 -0.28; Ta 1.44 0.00 -2.96; Ta -2.98 1.57 -0.31; Ta -2.98 -1.58 -0.31; N 1.38 -2.99 1.01; N 1.38 2.99 1.01; Ta -1.10 1.47 -2.93; Ta -1.10 -1.47 -2.93"}}, "added, as an interstitial": {"solution energy, eV": {"r²SCAN": 5.82, "PBEsol": 5.78, "RPBE": 6.13, "optB86b-vdW": 5.78}, "agreement": "r²SCAN, PBEsol, RPBE and optB86b-vdW put it from 5.78 to 6.13 eV, a spread of 6% of r²SCAN's value.", "in r²SCAN": {"form": "The guest is on a site of Ta, 0.12 Å from its centre. An atom of Ta (3.3 Å from the guest) lies off the sites, 2.13 Å from an atom of N.", "guest's nearest atoms' distances, Å": {"N": [2.09, 2.11, 2.17, 2.18, 2.19, 2.21]}, "guest's Bader charge, e": 2.23, "guest's Bader volume, Å³": 10.1, "guest's moment, μB": 0.0, "relaxation volume, Å³": 13.0, "atoms around the guest (x y z from it, Å)": "N -1.60 -0.04 -1.35; N -0.87 -1.38 1.33; N 1.05 -1.37 -1.32; N -0.70 1.60 1.30; N 1.79 0.06 1.26; N 0.95 1.56 -1.24; Ta -2.60 -1.56 -0.01; Ta -0.72 -1.48 -2.68; Ta -1.70 0.11 2.67; Ta -0.03 3.17 0.01; Ta -0.78 1.55 -2.65; Ta 0.90 -1.47 2.67; Ta 2.73 -1.65 0.01; Ta 0.96 1.57 2.69; Ta 2.87 1.58 -0.01; Ta 1.87 0.09 -2.69", "strain energy of the fixed cell, eV": 0.08}}}, "notes_on_the_results": {"doubts": ["In r²SCAN this ideal crystal would gain by forming vacancies at any chemical potentials, so a real one probably differs from it, and nothing is given for an equilibrium."]}, "run_times": ["r²SCAN relaxation of the perfect supercell, in our DFT code (176 atoms): 78 s on 16 vCPUs (AMD EPYC).", "r²SCAN single points at the full cutoff, on the fine mesh with a search for lower electronic states, and on the coarse mesh, in our DFT code (176 atoms): 936 s on 32 vCPUs (Intel Xeon).", "single points in PBEsol, RPBE, optB86b-vdW, in our DFT code (176 atoms): 136 s on 8 vCPUs (AMD EPYC).", "relaxations of a reference crystal or molecule in each functional, in our DFT code, 8 runs (1 to 22 atoms): 5 to 45 s each on 8 vCPUs (AMD EPYC).", "a search for single sites' forms with the learned potential PET-MAD-S 1.6, which only proposes structures, 2 runs (176 atoms): 322 to 339 s each on 4 vCPUs (AMD EPYC).", "r²SCAN relaxations of one site, in our DFT code, 2 runs (176 atoms): 198 to 243 s each on 8 vCPUs (AMD EPYC).", "r²SCAN single points at the full cutoff, on the fine mesh with a search for lower electronic states, and on the coarse mesh, in our DFT code, 8 runs (176 to 177 atoms): 45 to 68 s each on one H100.", "single points in PBEsol, RPBE, optB86b-vdW, in our DFT code, 3 runs (176 to 177 atoms): 12 to 37 s each on one H100.", "a search for forms and paths with the learned potential PET-MAD-S 1.6, which only proposes structures (177 atoms): 8,911 s on 8 vCPUs (AMD EPYC).", "a stretch of the search for the lowest path, which is many r²SCAN relaxations and elastic bands, in our DFT code, 2 runs (177 atoms): 731 to 761 s each on one H100.", "a search for forms and paths with the learned potential PET-OMat-S 1.0, which only proposes structures (177 atoms): 10,223 s on 8 vCPUs (AMD EPYC)."]}